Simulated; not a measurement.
{"formula": "BaSc2Ni9", "space_group": "R-3m", "property": "plasma frequency and Fermi velocity", "method": {"name": "r²SCAN", "program": "The DFT code and BoltzTraP2 26.3.1", "known_error": "In our tests on 28 metals, its plasma frequencies missed the measured ones by 13% in the median and were mostly too high, most of all in the magnets Fe and FeSn, at 1.7 and 2.6 times the measured."}, "notes": ["BoltzTraP2 interpolated the bands from 396 irreducible k-points. The sums over the Fermi surface are at 300 K, without spin–orbit coupling. The plasma frequency is Drude's, unscreened. All electrons are taken to have one mean free path λ, which isn't calculated. Correlations that make electrons heavier are left out.", "These are the figures of the magnetic order that is given, and can change much with that order."], "caution": "The crystal's structure or ground state is in some doubt; see the notes after the results.", "values": {"plasma_frequency_eV": 2.71, "rms_fermi_velocity_1e5_m_per_s": 2.09, "resistivity_times_mean_free_path_1e-16_ohm_m2": 16.1, "lowest_plasma_frequency_eV": 2.34, "highest_plasma_frequency_eV": 2.88, "resistivity_times_mean_free_path_along_best_axis_1e-16_ohm_m2": 14.6, "resistivity_times_mean_free_path_along_worst_axis_1e-16_ohm_m2": 20.5, "spin_polarisation_of_current_percent": 11}, "structure": {"cell": {"a": 4.944, "c": 23.674}, "sites": [["Ba", "3a", 0, 0, 0], ["Sc", "6c", 0, 0, 0.1427], ["Ni", "3b", 0, 0, 0.5], ["Ni", "6c", 0, 0, 0.3329], ["Ni", "18h", 0.1645, 0.8355, 0.2464]], "relaxed_in": "r²SCAN", "starting_structure": "a guess, made by putting other elements into a known structure and scaling its cell"}, "ground_state": {"method": "r²SCAN", "program": "dft", "energy_above_hull_meV_per_atom": 101, "magnetic_order": "ferromagnetic"}, "notes_on_the_results": {"notes": ["The plasma frequency is 2.88 eV in the ab plane and 2.34 along c, with a root mean square of 2.71.", "The resistivity times λ is 14.6 × 10⁻¹⁶ Ω m² in the ab plane and 20.5 along c, with a harmonic mean of 16.1.", "The mean plasma frequency is 2.02 eV for the majority spin and 1.81 eV for the minority spin, which add in squares. In these sums the two spins have 0.28 and 0.62 states per eV and atom, with root-mean-square velocities of 2.80 and 1.68 × 10⁵ m/s. With one relaxation time, the current's spin polarisation is 11%, in favour of the majority spin.", "The remaining notes are on the crystal's structure and ground state.", "DFT often gives a metal weak moments that the real one lacks, so this one's may not be real."]}, "run_times": {"this_property": ["r²SCAN single point with band energies, 5 runs (12 atoms, 500 k-points, spin-polarised): from 19 s (bands at 132 k-points) to 39 s (bands at 58 k-points) on 16 vCPUs, summing to 2.5 min.", "BoltzTraP2, band interpolation and Boltzmann transport, 3 runs (12 atoms, 20 bands): from 6 s (58 irreducible k-points) to 8 s (396 irreducible k-points) on 4 vCPUs (AMD EPYC), summing to 22 s.", "Together these used 42 vCPU-minutes."]}}